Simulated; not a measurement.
{"reaction": "In(CH3O)2(CH3) + CH3OH → In(CH3O)3 + CH4", "what": "Protolysis in the gas: the CH3O of CH3OH takes the place of CH3 on In, and that leaves with its H.", "about": "One reaction of two uncharged molecules in the gas. The first is a precursor for atomic layer or chemical vapour deposition, a fragment of one or the product of its earlier exchanges, and the other a co-reactant, etchant, by-product or radical that it may meet. Such reactions run where doses overlap, and are only analogues of those on a surface. The reaction was listed by rule, so the same pair may react faster in another way, and its molecules may never have been made. Each is taken as a monomer, though some, such as BH3 and many of Al's, dimerise. Formulas show which atoms are joined, and no multiple bonds.", "method": {"program": "PySCF 2.15.1, in Gaussian basis sets with density fitting. Elements beyond Kr have scalar-relativistic core potentials, and lighter ones no relativity.", "search": "The learned potential OrbMol-v2 searched each molecule's shapes, conformers and spins. It sought the path from random guesses with the bonds half made, and by drawing the free molecules together, and followed each saddle down on both sides. Isomers of one complex are taken to interconvert freely.", "structures": "The lowest few forms of each molecule and the lowest path's saddles were relaxed in ωB97X-D3(BJ), in def2-TZVP with def2-SVP on C and H. So were that path's intermediates, and the reactants' complex and the deepest one where the potential binds them by over 34 kJ/mol, in one whole spin. That functional also gave the harmonic vibrations (by finite differences), the dipoles, the Mayer bond orders and the Hirshfeld charges, whose free atoms are spherical, spin-restricted Hartree–Fock ones.", "energies": "Single points on those structures in def2-TZVPD, with no counterpoise correction. ωB97M-V is the main method, and each molecule has the spin that is lowest in it. Open shells are unrestricted, and so is a singlet saddle, pair's complex or molecule with a partly filled d shell, where ωB97X-D3(BJ) finds that lower. Those states were tested for stability only in that functional, from which the others start. The d⁰ molecules of Cr, Ru and Os were tested too, unless a doubt says otherwise, but are taken as open shells only where all four functionals prefer that by 8 kJ/mol or more, since exact exchange favours it. Other singlet molecules are restricted and untested. r²SCAN has no exact exchange, and usually puts barriers too low. Spin–orbit coupling is left out, but for the levels of free O, OH and halogen atoms, which are from separate first-order PBE0 runs in our DFT code.", "CCSD(T)": "On restricted Hartree–Fock orbitals with a frozen core, in def2-TZVPP, plus MP2's change on going to def2-QZVPP. It isn't extrapolated to a complete basis. Transition metals' outer s and p shells, and the d shells of Ga to Br and In to I, are correlated in these valence bases with no counterpoise correction, which overbinds their saddles and complexes (by up to 26 kJ/mol, or 39%, in a few tests in MP2).", "thermal_terms": "Ideal gases at 1 bar, of rigid rotors with unscaled harmonic vibrations, each in one conformer. The entropy of modes under about 100 cm⁻¹ is damped by Grimme's formula. All the methods share these terms.", "rates": "Transition-state theory from the free reactants over each saddle, with Eckart's tunnelling. That is in series with their meeting, as hard spheres 5 Å across, and with the products' parting, by detailed balance with such a meeting (or for a single product, with its falling apart at kT/h). They're forward rates, in the limit of high pressure, with any complex in a steady state. An error of 10 kJ/mol changes one eightfold at 300 °C. The shared entropies' error can be tenfold too, and isn't in the spread."}, "known_errors": ["Against measurements on small molecules, ωB97M-V missed three of our five marks. Its reaction enthalpies are off by 7 kJ/mol on average (8%) in 27 cases with no transition metal, which passed, and by 20 (24%) in 14 with one, which missed. Its 16 rates of abstraction are off threefold on average, which passed. Its 12 other rates are off twentyfold, and their changes between like cases by 106%, which missed. The worst are its only two of transition metals: Ti(NMe2)4 with NH3 is ten million times too slow, for no known reason, and Fe(CO)4 with H2, which changes spin, 20,000 times too fast. Its 20 activation energies are off by 7 kJ/mol (42%), which missed. In that order CCSD(T), which lacks that Ti case, is off by 6%, 16%, elevenfold, eightfold and 21%. Four more cases have no calculated rate. Nearly all the rates are of silanes and germanes, and none is of Mo, W, Ru, Rh or Ir, nor of an exchange between centres, a silylation, an addition to an oxo or a transfer of O.", "In 47 random cases with a rate, most of them small, a separate search from other random starts gave one over ten times higher in 1 (2%), by 300,000 times, and over ten times lower in 2.", "DFT refines only the potential's lowest saddle for a stage, unless that fails. "], "molecules": {"In(CH3O)2(CH3)": {"spin": "singlet", "reacting_bonds": ["In–C 2.11 Å, order 1.09"], "charges_e": ["In +0.74"], "dipole_D": 0.69, "symmetry_number": 2}, "CH3OH": {"spin": "singlet", "reacting_bonds": ["H–O 0.96 Å, order 0.98"], "dipole_D": 1.78, "symmetry_number": 1}, "In(CH3O)3": {"spin": "singlet", "reacting_bonds": ["In–O 1.97 Å, order 0.96"], "charges_e": ["In +0.81"], "dipole_D": 0.01, "symmetry_number": 3}, "CH4": {"spin": "singlet", "reacting_bonds": ["H–C 1.10 Å, order 1.00"], "dipole_D": 0.0, "symmetry_number": 12}}, "reaction_enthalpy_at_298_K_kJ_mol": {"ωB97M-V": -20.9, "PW6B95-D3(BJ)": -22.2, "PBE0-D3(BJ)": -18.3, "r²SCAN-D4": -30.1, "CCSD(T)": -25.9, "range": "11.8 kJ/mol, 50% of their mean size", "signs": "agree"}, "of_which_zero_point_kJ_mol": -2.9, "reaction_entropy_at_298_K_J_mol_K": -31.1, "ωB97M-V_reaction_free_energy_at_1_bar_kJ_mol": {"100 °C": -8.7, "200 °C": -4.7, "300 °C": -0.5, "400 °C": 3.9}, "paths": [{"whole_spin": "singlet", "tries": 208, "path": "The lowest found. A lower one may exist.", "stages": [{"saddle_between": "the reactants' complex and the products' complex, by descents on the potential, whose saddle is like this one", "imaginary_mode_cm-1": "1455i", "enthalpy_over_the_free_reactants_at_298_K_kJ_mol": {"ωB97M-V": 73.6, "PW6B95-D3(BJ)": 78.5, "PBE0-D3(BJ)": 67.1, "r²SCAN-D4": 53.7, "CCSD(T)": 68.8, "range": "24.8 kJ/mol, 36% of their mean size", "signs": "agree"}, "of_which_zero_point_kJ_mol": -8.6, "entropy_at_298_K_J_mol_K": -159.5, "parting": ["In–C 2.37 Å, order 0.57", "H–O 1.27 Å, order 0.39"], "forming": ["In–O 2.13 Å, order 0.51", "H–C 1.40 Å, order 0.49"], "charge_on_the_first_reactants_atoms_e": 0.07, "structure_Å": "In 0.00 0.00 0.00; C 0.69 0.77 2.13; H 1.36 0.54 2.98; H 0.95 1.80 1.82; H -0.33 0.75 2.55; C 1.70 1.84 -1.51; H 2.48 1.07 -1.70; H 1.99 2.38 -0.59; H 1.74 2.56 -2.34; O 0.40 1.29 -1.44; C -2.72 -0.74 -0.86; H -3.12 0.29 -0.82; H -2.37 -0.91 -1.90; H -3.56 -1.44 -0.68; O -1.71 -0.98 0.10; C 1.43 -2.57 1.03; H 0.53 -2.70 1.66; H 1.30 -3.19 0.13; H 2.31 -2.94 1.58; O 1.62 -1.21 0.67; H 1.30 -0.34 1.52"}], "lowest_complexes_found": [{"what": "the reactants' complex", "enthalpy_over_the_free_reactants_at_298_K_kJ_mol": {"ωB97M-V": -74.4, "PW6B95-D3(BJ)": -67.0, "PBE0-D3(BJ)": -68.8, "r²SCAN-D4": -74.7, "range": "7.7 kJ/mol, 11% of their mean size", "signs": "agree"}, "entropy_at_298_K_J_mol_K": -155.5, "parting": ["In–C 2.12 Å, order 1.10", "H–O 0.98 Å, order 0.89"], "forming": ["In–O 2.32 Å, order 0.34", "H–C 4.02 Å, order 0.00"], "charge_on_the_first_reactants_atoms_e": -0.14}]}], "rates": {"°C": [100, 200, 300, 400], "log10_rate_constant_cm3_per_molecule_and_s": {"ωB97M-V": [-24.4, -22.5, -21.1, -20.1], "PW6B95-D3(BJ)": [-25.1, -23.0, -21.5, -20.5], "PBE0-D3(BJ)": [-23.5, -21.8, -20.5, -19.6], "r²SCAN-D4": [-21.7, -20.3, -19.3, -18.5], "CCSD(T)": [-23.8, -21.9, -20.7, -19.7], "range": [3.4, 2.7, 2.2, 2.0]}, "ωB97M-V_log10_chance_per_collision": [-15.1, -13.1, -11.8, -10.8], "ωB97M-V_limited_at_300_°C_by": "a saddle", "ωB97M-V_tunnelling_factor_at_the_highest_saddle": [5.3, 2.6, 1.9, 1.6]}, "run_times": ["search over shapes, conformers and spins, with the learned potential OrbMol-v2, 4 runs (5 to 16 atoms): 9 to 46 s each on 4 vCPUs (AMD EPYC, Intel Xeon).", "ωB97X-D3(BJ) relaxations and vibrations, and single points in four functionals, in PySCF, 2 runs (15 to 16 atoms): 512 to 753 s each on 8 vCPUs (AMD EPYC).", "ωB97X-D3(BJ) relaxations and vibrations, and single points in four functionals, in PySCF, 2 runs (5 to 6 atoms): 15 to 31 s each on 4 vCPUs (AMD EPYC).", "search for a reaction's path, with the learned potential OrbMol-v2, 2 runs (21 atoms): 388 to 765 s each on 16 vCPUs (AMD EPYC, Intel Xeon).", "ωB97X-D3(BJ) saddle search and vibrations, and single points in four functionals, in PySCF (21 atoms): 1,140 s on 8 vCPUs (AMD EPYC).", "ωB97X-D3(BJ) relaxation of a complex, its vibrations, and single points in four functionals, in PySCF (21 atoms): 1,378 s on 8 vCPUs (Intel Xeon).", "CCSD(T) in a triple-zeta basis, and MP2 in that and a quadruple-zeta one, in PySCF (21 atoms): 6,149 s on 32 vCPUs (AMD EPYC).", "CCSD(T) in a triple-zeta basis, and MP2 in that and a quadruple-zeta one, in PySCF, 2 runs (15 to 16 atoms): 2,123 to 3,000 s each on 16 vCPUs (AMD EPYC, Intel Xeon).", "CCSD(T) in a triple-zeta basis, and MP2 in that and a quadruple-zeta one, in PySCF, 2 runs (5 to 6 atoms): 7 to 21 s each on 4 vCPUs (AMD EPYC)."]}